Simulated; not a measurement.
{"material": "amorphous Si₈₂Ta₁₈ oxynitride with 22% N", "family": "silicate, aluminate and oxynitride glasses", "design": {"Al": 0, "Mg": 0, "Sr": 0, "La": 0, "Y": 0, "Sc": 0, "Ta": 18, "Ti": 0, "nitrogen": 22}, "nominal_atomic_percent": {"Si": 28.44, "Ta": 6.24, "O": 50.94, "N": 14.37}, "method": "One small cell of this glass, which a learned potential quenched from the melt. r²SCAN in the DFT code relaxed the atoms without spin, in a cell whose volume the potential had set, and HSE06 was run on the result. A gap lies between a cell's highest filled and lowest empty levels at Γ, so tail and defect states count. The formation energy is from the elements' crystals and O₂ and N₂ molecules, with no correction. The quench is many orders of magnitude faster than any real melt's, and the glass has no hydrogen or pores, so a deposited film may be denser or lighter. This composition may crystallise, unmix or lose nitrogen when it is really melted.", "check_against_measurements": "None of these values has been checked against measurements.", "atoms_in_the_cell": {"N": 11, "O": 40, "Si": 22, "Ta": 5}, "shows_crystalline_order": false, "formation_energy_ev_per_atom": -2.43, "r2scan_gap_ev": 2.241, "hse06_gap_ev": 3.139, "relaxation": {"converged": true, "steps": 9, "energy_change_ev": -0.259, "largest_force_left_ev_per_angstrom": 0.052}, "structure_from_the_learned_potential": {"cubic_cell_side_angstrom": 10.356, "positions_angstrom": {"N": [[7.88, 6.172, 9.148], [4.779, 6.045, 10.058], [1.549, 8.789, 2.079], [0.555, 6.066, 2.564], [10.352, 7.327, 8.464], [6.29, 7.379, 2.626], [7.198, 3.841, 0.839], [6.726, 4.039, 5.817], [4.855, 4.815, 2.248], [9.992, 3.855, 2.146], [2.959, 9.606, 4.45]], "O": [[6.325, 9.648, 6.737], [2.692, 6.677, 8.45], [1.246, 6.088, 6.355], [8.343, 10.213, 5.218], [3.438, 1.835, 2.816], [5.175, 5.956, 4.673], [3.123, 2.584, 8.189], [9.087, 8.06, 2.749], [1.402, 3.5, 6.534], [5.773, 8.546, 8.959], [9.712, 4.838, 7.607], [1.841, 8.578, 6.789], [5.588, 6.152, 7.138], [8.291, 5.677, 3.469], [2.382, 0.642, 0.747], [7.546, 7.795, 4.954], [3.1, 8.32, 0.034], [5.716, 1.504, 5.127], [5.991, 9.669, 4.037], [8.739, 1.12, 0.834], [1.861, 3.388, 1.159], [0.571, 0.189, 5.591], [4.801, 0.705, 8.523], [3.121, 1.792, 5.651], [4.157, 2.439, 0.332], [10.052, 4.524, 4.896], [8.803, 8.978, 10.115], [0.719, 8.132, 4.43], [5.547, 3.382, 8.96], [3.999, 4.206, 6.241], [4.33, 9.483, 2.233], [7.855, 2.471, 3.481], [0.894, 9.56, 9.676], [9.489, 9.862, 7.685], [3.6, 7.173, 3.071], [8.892, 1.892, 6.448], [10.271, 5.091, 10.181], [7.175, 0.354, 9.219], [6.815, 9.809, 1.407], [2.216, 5.791, 0.571]], "Si": [[3.163, 6.704, 10.019], [9.804, 5.032, 3.371], [0.375, 7.744, 2.865], [0.915, 4.882, 1.155], [7.886, 10.223, 0.245], [1.455, 7.176, 7.533], [7.831, 7.211, 3.419], [0.375, 4.72, 6.358], [2.935, 3.085, 6.649], [9.953, 8.914, 8.953], [3.057, 8.679, 2.972], [9.483, 0.371, 6.309], [9.518, 5.827, 8.924], [5.395, 5.032, 5.96], [7.013, 9.287, 5.301], [5.887, 9.029, 2.472], [6.021, 10.002, 8.32], [1.964, 9.42, 0.515], [1.515, 9.227, 5.334], [4.967, 6.237, 3.108], [2.805, 2.109, 1.3], [4.458, 2.224, 9.014]], "Ta": [[5.371, 4.279, 0.561], [7.378, 2.445, 5.315], [4.063, 0.91, 4.333], [8.459, 2.818, 1.713], [6.156, 6.683, 8.821]]}}, "structure_relaxed_by_dft": {"cubic_cell_side_angstrom": 10.356, "positions_angstrom": {"N": [[7.848, 6.152, 9.174], [4.807, 6.023, 10.026], [1.573, 8.766, 2.086], [0.547, 6.075, 2.559], [10.345, 7.308, 8.486], [6.28, 7.394, 2.632], [7.145, 3.721, 0.968], [6.754, 3.959, 5.87], [4.811, 4.864, 2.183], [9.965, 3.852, 2.125], [2.926, 9.633, 4.472]], "O": [[6.341, 9.654, 6.706], [2.701, 6.678, 8.445], [1.239, 6.104, 6.357], [8.348, 10.275, 5.262], [3.497, 1.867, 2.769], [5.276, 5.887, 4.645], [3.122, 2.578, 8.149], [9.093, 8.074, 2.768], [1.375, 3.527, 6.539], [5.797, 8.58, 8.94], [9.688, 4.846, 7.595], [1.806, 8.586, 6.82], [5.605, 6.112, 7.117], [8.283, 5.682, 3.474], [2.398, 0.63, 0.746], [7.576, 7.81, 4.962], [3.132, 8.324, 0.029], [5.628, 1.525, 5.132], [6.101, 9.718, 3.988], [8.738, 1.08, 0.843], [1.873, 3.384, 1.152], [0.564, 0.204, 5.63], [4.809, 0.72, 8.434], [3.02, 1.835, 5.581], [4.161, 2.436, 0.277], [10.054, 4.547, 4.882], [8.771, 8.962, 10.107], [0.717, 8.141, 4.445], [5.566, 3.391, 8.897], [4.015, 4.175, 6.198], [4.327, 9.492, 2.288], [7.879, 2.44, 3.573], [0.876, 9.534, 9.721], [9.5, 9.845, 7.71], [3.606, 7.178, 3.161], [8.917, 1.911, 6.542], [10.269, 5.081, 10.171], [7.186, 0.395, 9.173], [6.763, 9.807, 1.33], [2.213, 5.819, 0.566]], "Si": [[3.19, 6.697, 10.01], [9.792, 5.032, 3.348], [0.377, 7.75, 2.872], [0.909, 4.894, 1.149], [7.873, 10.232, 0.203], [1.447, 7.169, 7.551], [7.83, 7.217, 3.422], [0.347, 4.754, 6.347], [2.902, 3.112, 6.643], [9.945, 8.889, 8.976], [3.06, 8.679, 3.011], [9.489, 0.399, 6.37], [9.489, 5.807, 8.928], [5.425, 4.988, 5.961], [7.057, 9.303, 5.283], [5.902, 9.045, 2.458], [6.036, 10.023, 8.289], [1.987, 9.401, 0.52], [1.489, 9.236, 5.369], [4.967, 6.236, 3.11], [2.828, 2.111, 1.257], [4.491, 2.244, 8.943]], "Ta": [[5.374, 4.247, 0.548], [7.37, 2.365, 5.384], [4.006, 0.963, 4.327], [8.454, 2.744, 1.791], [6.149, 6.707, 8.793]]}}, "run_times": ["a learned potential's quench at 7 K/ps in LAMMPS, 4 melts to a run, 4 runs (398 atoms): 3,648 to 5,064 s each on 4 vCPUs (AMD EPYC).", "a learned potential's quench of 6 small cells in LAMMPS (78 atoms): 178 s on 4 vCPUs (AMD EPYC).", "r²SCAN relaxation, 6 runs (78 to 80 atoms): 36 to 111 s each on 16 vCPUs (AMD EPYC, Intel Xeon).", "r²SCAN single point, 6 runs (78 to 80 atoms): 8 to 12 s each on 16 vCPUs (AMD EPYC, Intel Xeon).", "HSE06 single point, 6 runs (78 to 80 atoms): 17 to 32 s each on 16 vCPUs (AMD EPYC, Intel Xeon)."]}